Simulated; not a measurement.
{"formula": "Hf3Pd12Zn", "space_group": "P4/mmm", "property": "plasma frequency and Fermi velocity", "method": {"name": "r²SCAN", "program": "The DFT code and BoltzTraP2 26.3.1", "known_error": "In our tests on 28 metals, its plasma frequencies missed the measured ones by 13% in the median and were mostly too high, most of all in the magnets Fe and FeSn, at 1.7 and 2.6 times the measured."}, "notes": ["BoltzTraP2 interpolated the bands from 10008 irreducible k-points. The sums over the Fermi surface are at 300 K, without spin–orbit coupling. The plasma frequency is Drude's, unscreened. All electrons are taken to have one mean free path λ, which isn't calculated. Correlations that make electrons heavier are left out."], "structure": {"cell": {"a": 3.968, "c": 15.75}, "sites": [["Hf", "1a", 0, 0, 0], ["Hf", "2g", 0, 0, 0.2579], ["Pd", "1c", 0.5, 0.5, 0], ["Pd", "1d", 0.5, 0.5, 0.5], ["Pd", "2h", 0.5, 0.5, 0.2513], ["Pd", "4i", 0, 0.5, 0.1257], ["Pd", "4i", 0, 0.5, 0.3775], ["Zn", "1b", 0, 0, 0.5]], "relaxed_in": "r²SCAN", "starting_structure": "a guess, made by putting other elements into another crystal's structure, and relaxing or resizing it with learned potentials"}, "values": {"plasma_frequency_eV": 3.33, "rms_fermi_velocity_1e5_m_per_s": 4.12, "resistivity_times_mean_free_path_1e-16_ohm_m2": 23.2, "lowest_plasma_frequency_eV": 2.22, "highest_plasma_frequency_eV": 3.77, "resistivity_times_mean_free_path_along_best_axis_1e-16_ohm_m2": 18.8, "resistivity_times_mean_free_path_along_worst_axis_1e-16_ohm_m2": 43.5}, "ground_state": {"method": "r²SCAN", "program": "dft", "energy_above_hull_meV_per_atom": 0, "magnetic_order": "none"}, "notes_on_the_results": {"notes": ["The plasma frequency is 3.77 eV in the ab plane and 2.22 along c, with a root mean square of 3.33. On their own k-mesh, these sums have 0.39 states per eV and atom at the Fermi level.", "The resistivity times λ is 18.8 × 10⁻¹⁶ Ω m² in the ab plane and 43.5 along c, with a harmonic mean of 23.2."]}, "run_times": {"this_property": ["r²SCAN single point with band energies, 35 runs (16 atoms, 196 k-points): from 15 s (bands at 98 k-points) to 2.6 min (bands at 626 k-points) on 16 vCPUs, summing to 34 min.", "BoltzTraP2, band interpolation and Boltzmann transport, 5 runs (16 atoms, 9 bands): from 5 s (44 irreducible k-points) to 17 s (1,356 irreducible k-points) on 4 vCPUs (AMD EPYC), summing to 40 s.", "BoltzTraP2, band interpolation and Boltzmann transport, 2 runs (16 atoms, 9 bands): 76 s (3,750 irreducible k-points) and 8.0 min (10,008 irreducible k-points) on 32 vCPUs (AMD EPYC).", "Together these used 14 vCPU-hours."]}}